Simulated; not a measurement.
{"property": "energy of slip along a plane", "host": "ZnTe", "host_structure": "zinc-blende", "slip": "slip by 1/2[1 -1 0] on (1 1 1), in the shuffle set", "condition": "+2% of biaxial strain", "series": ["The slip by 1/2[1 -1 0] on (1 1 1), in the shuffle set in zinc-blende ZnTe, by biaxial strain"], "definition": "It's the generalised stacking-fault energy: the excess over the perfect crystal, for each unit of area, as the crystal above a plane slips on that below. Its highest value is the unstable fault energy, and isn't a dislocation's Peierls barrier. On the straight path the atoms and the cell relax only along the normal. Its second half mirrors its first. On the free path they also relax sideways, at right angles to the vector. No atom relaxes along the vector, and the plane keeps its smallest cell, so a lower route may exist. The strain lies in the fault's plane, and the crystal is free along the normal.", "method": "r²SCAN, with plane waves and PAW, in a leaning periodic cell of 12 atoms with no vacuum, and one slip plane in its 21 Å. The learned potential PET-MAD mapped 165 shifts, up to 1.5 Å to either side of the straight path, in the unstrained neutral crystal. Its lowest route gave the free path's starts. The plane waves faded out smoothly about a cutoff of 360 eV, with Gaussian smearing of 0.05 eV, and energies are taken to zero width. It was relaxed on 6×6×1 (generalised) k-points, and its energy is on 11×11×1 (generalised). The DFT code's search for lower electronic states ran on each final structure, and included magnetic ones. HSE06, PBEsol and LDA repeated the highest points as single points on r²SCAN's structures, at 300, 300 and 300 eV. The structures were scaled by 0.992 for PBEsol and 0.981 for LDA, which brings the pure host to that functional's own volume. HSE06 took the coarser mesh, and its energies add r²SCAN's change from that to the finer one. There is no spin–orbit coupling, and no vibration or temperature. Neighbours are listed out to 3.23 Å, or to 1.22 times the nearest one's distance if that is more.", "known_errors": "The energy of slip hasn't been checked against measurements. Cells half as long again moved six curves' tops by 0.3% on average. A search on a wider grid, with about four times the points, found no lower unbroken path for any of 20 curves drawn at random. The effect of strain or of carriers hasn't been checked against measurements.", "geometry_r2SCAN": {"vector_in_the_printed_cells_ang": [2.205, -3.819, 0.0], "its_length_ang": 4.41, "gap_between_the_atomic_planes_ang": 2.651}, "straight_path": {"highest_energy_mJ_per_m2": {"r2SCAN": 792, "HSE06": 768, "PBEsol": 741, "LDA": 791}, "agreement": "The methods agree on the sign. They span 51, or 7% of their mean size.", "its_share_of_the_vector": 0.5, "steepest_slope_r2SCAN_GPa": 6.09, "curve_r2SCAN": {"share_of_the_vector": [0.062, 0.125, 0.188, 0.25, 0.312, 0.375, 0.438, 0.5], "energy_mJ_per_m2": [18.5, 74.3, 168, 299, 458, 622, 746, 792], "restoring_stress_GPa": [1.34, 2.71, 4.09, 5.35, 6.07, 5.52, 3.26, 0.0], "expansion_along_the_normal_ang": [0.0, -0.01, -0.01, -0.01, 0.0, 0.04, 0.1, 0.11], "gap_on_the_mesh_eV": [2.09, 2.07, 2.02, 1.89, 1.73, 1.55, 1.35, 1.25], "shortest_distance_across_the_plane_ang": ["Zn–Te 2.66", "Zn–Te 2.68", "Zn–Te 2.71", "Zn–Te 2.78", "Zn–Te 2.88", "Zn–Te 3.05", "Zn–Te 3.26", "Zn–Te 3.45"]}, "at_the_highest_point_r2SCAN": {"on_the_coarser_mesh_mJ_per_m2": 793, "nearest_inequivalent_atoms": [{"element": "Zn", "height_ang": -4.87, "neighbours_ang": "4 Te at 2.676", "bader_charge_e": 0.6}, {"element": "Te", "height_ang": -2.19, "neighbours_ang": "1 Zn at 2.675, 3 Zn at 2.688", "bader_charge_e": -0.56}, {"element": "Zn", "height_ang": -1.33, "neighbours_ang": "3 Te at 2.688", "bader_charge_e": 0.67}, {"element": "Te", "height_ang": 1.33, "neighbours_ang": "3 Zn at 2.701", "bader_charge_e": -0.72}, {"element": "Zn", "height_ang": 2.23, "neighbours_ang": "1 Te at 2.661, 3 Te at 2.701", "bader_charge_e": 0.61}, {"element": "Te", "height_ang": 4.89, "neighbours_ang": "1 Zn at 2.661, 3 Zn at 2.674", "bader_charge_e": -0.6}], "cell_ang": [[4.41, 0.0, 0.0], [2.205, 3.819, 0.0], [-1.102, 1.91, 21.057]], "atoms_ang": ["Te 2.205 1.273 1.278", "Zn 4.410 2.546 2.099", "Te 4.410 2.546 4.770", "Zn 2.205 3.819 5.597", "Te 2.205 3.819 8.272", "Zn 2.205 1.273 9.134", "Te 1.102 3.183 11.791", "Zn 3.307 4.456 12.691", "Te 3.307 4.456 15.352", "Zn 3.307 1.910 16.169", "Te 3.307 1.910 18.841", "Zn 1.102 3.183 19.664"]}}, "free_path": {"highest_energy_mJ_per_m2": {"r2SCAN": 707, "HSE06": 692, "PBEsol": 657, "LDA": 699}, "agreement": "The methods agree on the sign. They span 50, or 7% of their mean size.", "its_share_of_the_vector": 0.5, "curve_r2SCAN": {"share_of_the_vector": [0.062, 0.125, 0.188, 0.25, 0.312, 0.375, 0.438, 0.5, 0.562, 0.625, 0.688, 0.75, 0.812, 0.875, 0.938], "energy_mJ_per_m2": [18.4, 73.4, 164, 286, 428, 568, 670, 707, 670, 568, 428, 286, 164, 73.4, 18.4], "restoring_stress_GPa": [1.33, 2.65, 3.89, 4.89, 5.31, 4.62, 2.61, 0.0, -2.61, -4.62, -5.31, -4.89, -3.89, -2.65, -1.33], "expansion_along_the_normal_ang": [0.0, -0.01, -0.02, -0.03, -0.04, -0.05, -0.04, -0.04, -0.04, -0.05, -0.04, -0.03, -0.02, -0.01, 0.0], "move_to_the_side_ang": [-0.01, -0.07, -0.13, -0.23, -0.36, -0.51, -0.66, -0.72, -0.66, -0.51, -0.36, -0.23, -0.13, -0.07, -0.01], "gap_on_the_mesh_eV": [2.09, 2.07, 2.03, 1.93, 1.8, 1.59, 1.38, 1.26, 1.38, 1.59, 1.8, 1.93, 2.03, 2.07, 2.09], "shortest_distance_across_the_plane_ang": ["Zn–Te 2.66", "Zn–Te 2.68", "Zn–Te 2.71", "Zn–Te 2.77", "Zn–Te 2.87", "Zn–Te 3.01", "Zn–Te 3.20", "Zn–Te 3.40", "Zn–Te 3.20", "Zn–Te 3.01", "Zn–Te 2.87", "Zn–Te 2.77", "Zn–Te 2.71", "Zn–Te 2.68", "Zn–Te 2.66"]}, "at_the_highest_point_r2SCAN": {"on_the_coarser_mesh_mJ_per_m2": 708, "nearest_inequivalent_atoms": [{"element": "Zn", "height_ang": -4.76, "neighbours_ang": "3 Te at 2.674, 1 Te at 2.684", "bader_charge_e": 0.6}, {"element": "Te", "height_ang": -2.09, "neighbours_ang": "1 Zn at 2.637, 1 Zn at 2.671, 2 Zn at 2.703", "bader_charge_e": -0.56}, {"element": "Zn", "height_ang": -1.26, "neighbours_ang": "1 Te at 2.637, 2 Te at 2.703", "bader_charge_e": 0.67}, {"element": "Te", "height_ang": 1.26, "neighbours_ang": "1 Zn at 2.671, 2 Zn at 2.728", "bader_charge_e": -0.72}, {"element": "Zn", "height_ang": 2.18, "neighbours_ang": "1 Te at 2.656, 1 Te at 2.671, 2 Te at 2.728", "bader_charge_e": 0.61}, {"element": "Te", "height_ang": 4.84, "neighbours_ang": "1 Zn at 2.656, 3 Zn at 2.674", "bader_charge_e": -0.6}], "cell_ang": [[4.41, 0.0, 0.0], [2.205, 3.819, 0.0], [-1.725, 1.55, 20.903]], "atoms_ang": ["Te 2.272 1.312 1.355", "Zn 4.477 2.585 2.178", "Te 4.486 2.590 4.847", "Zn 2.287 3.867 5.676", "Te 2.193 3.812 8.344", "Zn 2.152 1.243 9.183", "Te 0.522 2.847 11.695", "Zn 2.692 4.100 12.620", "Te 2.758 4.138 15.275", "Zn 2.758 1.592 16.094", "Te 2.756 1.591 18.765", "Zn 0.550 2.864 19.589"]}}, "perfect_crystal_r2SCAN": {"space_group": "F-43m (216)", "unstrained_cell_to_which_the_indices_refer": {"a_ang": 6.114, "b_ang": 6.114, "c_ang": 6.114, "alpha": 90.0, "beta": 90.0, "gamma": 90.0}, "bulk_modulus_at_fixed_shape_and_sites_GPa": 50, "unstrained_gap_eV": 1.8, "stress_xx_yy_zz_GPa_tension_positive": [2.0, 2.0, 0.0], "atoms": [{"element": "Te", "neighbours_ang": "1 Zn at 2.651, 3 Zn at 2.681", "bader_charge_e": -0.62}, {"element": "Zn", "neighbours_ang": "1 Te at 2.651, 3 Te at 2.681", "bader_charge_e": 0.62}]}, "run_times": ["r²SCAN relaxation of the perfect crystal, in the DFT code (2 atoms): 9 s on 8 vCPUs (AMD EPYC).", "a search of paths of slip on the learned potential PET-MAD (8 atoms): 22 s on 16 vCPUs (AMD EPYC).", "r²SCAN single points of the perfect crystal, in the DFT code (12 atoms): 24 s on 8 vCPUs (Intel Xeon).", "r²SCAN relaxations and single points along a slip, in the DFT code, 3 runs (12 atoms): 49 to 724 s each on 16 vCPUs (AMD EPYC, Intel Xeon 6975P-C).", "HSE06 single points on r²SCAN's structures, in the DFT code (12 atoms): 141 s on 16 vCPUs (Intel Xeon 6975P-C).", "PBEsol search for the perfect crystal's volume, in the DFT code (2 atoms): 5 s on 8 vCPUs (AMD EPYC).", "PBEsol single points on r²SCAN's structures, in the DFT code (12 atoms): 70 s on 16 vCPUs (Intel Xeon 6975P-C).", "LDA search for the perfect crystal's volume, in the DFT code (2 atoms): 3 s on 8 vCPUs (AMD EPYC).", "LDA single points on r²SCAN's structures, in the DFT code (12 atoms): 52 s on 16 vCPUs (Intel Xeon)."]}